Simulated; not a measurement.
{"reaction": "Co(acac)2 + SiCl4 → Co(acac)Cl + SiCl3OC(CH3)(CHC(CH3)(O))", "what": "Exchange of ligands in the gas: acac on Co changes places with Cl on the Si of SiCl4.", "abbreviations": {"acac": "acetylacetonate, C5H7O2"}, "about": "One reaction of two uncharged molecules in the gas. The first is a precursor for atomic layer or chemical vapour deposition, a fragment of one or the product of its earlier exchanges, and the other a co-reactant, etchant, by-product or radical that it may meet. Such reactions run where doses overlap, and are only analogues of those on a surface. The reaction was listed by rule, so the same pair may react faster in another way, and its molecules may never have been made. Each is taken as a monomer, though some, such as BH3 and many of Al's, dimerise. Formulas show which atoms are joined, and no multiple bonds.", "method": {"program": "PySCF 2.15.1, in Gaussian basis sets with density fitting. Elements beyond Kr have scalar-relativistic core potentials, and lighter ones no relativity.", "search": "The learned potential OrbMol-v2 searched each molecule's shapes, conformers and spins. It sought the path from random guesses with the bonds half made, and by drawing the free molecules together, and followed each saddle down on both sides. Isomers of one complex are taken to interconvert freely.", "structures": "The lowest few forms of each molecule and the lowest path's saddles were relaxed in ωB97X-D3(BJ), in def2-TZVP with def2-SVP on C and H. So were that path's intermediates, and the reactants' complex and the deepest one where the potential binds them by over 34 kJ/mol, in one whole spin. That functional also gave the harmonic vibrations (by finite differences), the dipoles, the Mayer bond orders and the Hirshfeld charges, whose free atoms are spherical, spin-restricted Hartree–Fock ones.", "energies": "Single points on those structures in def2-TZVPD, with no counterpoise correction. ωB97M-V is the main method, and each molecule has the spin that is lowest in it. Open shells are unrestricted, and so is a singlet saddle, pair's complex or molecule with a partly filled d shell, where ωB97X-D3(BJ) finds that lower. Those states were tested for stability only in that functional, from which the others start. The d⁰ molecules of Cr, Ru and Os were tested too, unless a doubt says otherwise, but are taken as open shells only where all four functionals prefer that by 8 kJ/mol or more, since exact exchange favours it. Other singlet molecules are restricted and untested. r²SCAN has no exact exchange, and usually puts barriers too low. Spin–orbit coupling is left out, but for the levels of free O, OH and halogen atoms, which are from separate first-order PBE0 runs in our DFT code.", "thermal_terms": "Ideal gases at 1 bar, of rigid rotors with unscaled harmonic vibrations, each in one conformer. The entropy of modes under about 100 cm⁻¹ is damped by Grimme's formula. All the methods share these terms.", "rates": "Transition-state theory from the free reactants over each saddle, with Eckart's tunnelling. That is in series with their meeting, as hard spheres 5 Å across, and with the products' parting, by detailed balance with such a meeting (or for a single product, with its falling apart at kT/h). They're forward rates, in the limit of high pressure, with any complex in a steady state. An error of 10 kJ/mol changes one eightfold at 300 °C. The shared entropies' error can be tenfold too, and isn't in the spread."}, "known_errors": ["Against measurements on small molecules, ωB97M-V missed three of our five marks. Its reaction enthalpies are off by 7 kJ/mol on average (8%) in 27 cases with no transition metal, which passed, and by 20 (24%) in 14 with one, which missed. Its 16 rates of abstraction are off threefold on average, which passed. Its 12 other rates are off twentyfold, and their changes between like cases by 106%, which missed. The worst are its only two of transition metals: Ti(NMe2)4 with NH3 is ten million times too slow, for no known reason, and Fe(CO)4 with H2, which changes spin, 20,000 times too fast. Its 20 activation energies are off by 7 kJ/mol (42%), which missed. In that order CCSD(T), which lacks that Ti case, is off by 6%, 16%, elevenfold, eightfold and 21%. Four more cases have no calculated rate. Nearly all the rates are of silanes and germanes, and none is of Mo, W, Ru, Rh or Ir, nor of an exchange between centres, a silylation, an addition to an oxo or a transfer of O.", "In 47 random cases with a rate, most of them small, a separate search from other random starts gave one over ten times higher in 1 (2%), by 300,000 times, and over ten times lower in 2.", "DFT refines only the potential's lowest saddle for a stage, unless that fails. "], "molecules": {"Co(acac)2": {"spin": "quartet", "reacting_bonds": ["Co–O 1.95 Å, order 0.48; summed over that group's 2 donor atoms, 0.97"], "charges_e": ["Co +0.43"], "dipole_D": 0.01, "symmetry_number": 4}, "SiCl4": {"spin": "singlet", "reacting_bonds": ["Si–Cl 2.02 Å, order 1.25"], "charges_e": ["Si +0.34"], "dipole_D": 0.01, "symmetry_number": 12}, "Co(acac)Cl": {"spin": "quartet", "reacting_bonds": ["Co–Cl 2.14 Å, order 1.01"], "charges_e": ["Co +0.42"], "dipole_D": 6.41, "symmetry_number": 2}, "SiCl3OC(CH3)(CHC(CH3)(O))": {"spin": "singlet", "reacting_bonds": ["Si–O 1.72 Å, order 0.93; summed over that group's 2 donor atoms, 1.65"], "charges_e": ["Si +0.38"], "dipole_D": 8.16, "symmetry_number": 1}}, "reaction_enthalpy_at_298_K_kJ_mol": {"ωB97M-V": 52.9, "PW6B95-D3(BJ)": 53.5, "PBE0-D3(BJ)": 57.5, "r²SCAN-D4": 56.5, "range": "4.6 kJ/mol, 8% of their mean size", "signs": "agree"}, "of_which_zero_point_kJ_mol": 1.6, "reaction_entropy_at_298_K_J_mol_K": 26.9, "ωB97M-V_reaction_free_energy_at_1_bar_kJ_mol": {"100 °C": 43.1, "200 °C": 40.7, "300 °C": 38.4, "400 °C": 36.1}, "paths": [{"whole_spin": "quartet", "tries": 192, "path": "The lowest found. A lower one may exist.", "stages": [{"saddle_between": "the reactants' complex and an intermediate with both the old and the new bonds, by descents on the potential, whose saddle is like this one", "imaginary_mode_cm-1": "99i", "enthalpy_over_the_free_reactants_at_298_K_kJ_mol": {"ωB97M-V": 24.2, "PW6B95-D3(BJ)": 27.1, "PBE0-D3(BJ)": 31.8, "r²SCAN-D4": 32.6, "range": "8.4 kJ/mol, 29% of their mean size", "signs": "agree"}, "of_which_zero_point_kJ_mol": 2.2, "entropy_at_298_K_J_mol_K": -171.1, "parting": ["Co–O 1.96 Å, order 0.49; summed over that group's 2 donor atoms, 0.76", "Si–Cl 2.07 Å, order 1.07"], "forming": ["Co–Cl 2.54 Å, order 0.29", "Si–O 2.40 Å, order 0.19"], "charge_on_the_first_reactants_atoms_e": -0.03, "spin_on_them": 2.96, "structure_Å": "Co 0.00 0.00 0.00; C -0.55 3.86 1.65; H -0.19 4.52 0.85; H -1.39 4.34 2.17; H 0.29 3.72 2.35; C -0.91 2.53 1.05; O 0.03 1.90 0.48; C -2.25 2.07 1.15; H -2.94 2.66 1.74; C -2.76 0.94 0.49; C -4.21 0.59 0.70; H -4.71 0.36 -0.25; H -4.75 1.40 1.21; H -4.25 -0.32 1.32; O -2.07 0.19 -0.28; C 3.92 -1.57 0.23; H 4.45 -0.61 0.32; H 4.02 -1.90 -0.81; H 4.40 -2.31 0.90; C 2.46 -1.36 0.55; O 1.87 -0.50 -0.19; C 1.87 -2.10 1.59; H 2.51 -2.80 2.13; C 0.52 -2.02 1.98; C 0.03 -2.90 3.11; H -0.40 -2.27 3.90; H 0.83 -3.53 3.54; H -0.78 -3.55 2.73; O -0.37 -1.27 1.47; Cl -2.90 -2.74 -3.55; Si -2.60 -1.39 -2.02; Cl -0.55 -1.21 -2.17; Cl -3.28 -2.45 -0.43; Cl -3.65 0.20 -2.72"}, {"saddle_between": "an intermediate with both the old and the new bonds and the products' complex, by descents on the potential, whose saddle is like this one", "imaginary_mode_cm-1": "74i", "enthalpy_over_the_free_reactants_at_298_K_kJ_mol": {"ωB97M-V": -7.5, "PW6B95-D3(BJ)": -1.5, "PBE0-D3(BJ)": 7.8, "r²SCAN-D4": 10.2, "range": "17.7 kJ/mol, of values near zero", "signs": "differ"}, "of_which_zero_point_kJ_mol": 2.9, "entropy_at_298_K_J_mol_K": -176.8, "parting": ["Co–O 2.06 Å, order 0.34; summed over that group's 2 donor atoms, 0.43", "Si–Cl 2.70 Å, order 0.36"], "forming": ["Co–Cl 2.26 Å, order 0.66", "Si–O 1.67 Å, order 1.00"], "charge_on_the_first_reactants_atoms_e": 0.23, "spin_on_them": 2.92, "structure_Å": "Co 0.00 0.00 0.00; C -1.10 3.79 1.86; H -0.09 4.18 1.72; H -1.83 4.43 1.33; H -1.38 3.80 2.93; C -1.21 2.40 1.30; O -0.28 1.95 0.62; C -2.42 1.63 1.61; H -2.97 1.89 2.51; C -2.91 0.65 0.82; C -4.06 -0.23 1.16; H -4.81 -0.22 0.35; H -4.54 0.07 2.10; H -3.67 -1.26 1.25; O -2.30 0.36 -0.37; C 3.76 -1.19 1.55; H 4.14 -0.20 1.83; H 4.21 -1.46 0.59; H 4.05 -1.93 2.31; C 2.26 -1.11 1.37; O 1.86 -0.24 0.53; C 1.42 -1.96 2.13; H 1.91 -2.65 2.81; C 0.02 -1.98 2.08; C -0.74 -2.93 2.97; H -1.43 -2.36 3.61; H -0.08 -3.54 3.61; H -1.34 -3.60 2.34; O -0.72 -1.23 1.35; Cl -1.56 2.52 -2.54; Si -2.66 0.94 -1.89; Cl -4.45 1.94 -1.46; Cl -0.31 -0.36 -2.21; Cl -3.31 -0.40 -3.25"}], "lowest_complexes_found": [{"what": "the products' complex", "enthalpy_over_the_free_reactants_at_298_K_kJ_mol": {"ωB97M-V": -36.7, "PW6B95-D3(BJ)": -35.5, "PBE0-D3(BJ)": -30.5, "r²SCAN-D4": -29.2, "range": "7.5 kJ/mol, 23% of their mean size", "signs": "agree"}, "entropy_at_298_K_J_mol_K": -165.8, "parting": ["Co–O 2.96 Å, order 0.00", "Si–Cl 3.91 Å, order 0.03"], "forming": ["Co–Cl 2.22 Å, order 0.77", "Si–O 1.71 Å, order 0.94; summed over that group's 2 donor atoms, 1.76"], "other_bonds_between_the_two": ["Co–Cl 2.39 Å, order 0.44"], "charge_on_the_first_reactants_atoms_e": 0.29, "spin_on_them": 2.85}, {"what": "an intermediate with both the old and the new bonds", "enthalpy_over_the_free_reactants_at_298_K_kJ_mol": {"ωB97M-V": -3.2, "PW6B95-D3(BJ)": 1.6, "PBE0-D3(BJ)": 10.1, "r²SCAN-D4": 13.6, "range": "16.8 kJ/mol, of values near zero", "signs": "differ"}, "entropy_at_298_K_J_mol_K": -167.2, "parting": ["Co–O 2.05 Å, order 0.36; summed over that group's 2 donor atoms, 0.48", "Si–Cl 2.46 Å, order 0.56"], "forming": ["Co–Cl 2.30 Å, order 0.60", "Si–O 1.69 Å, order 0.94"], "charge_on_the_first_reactants_atoms_e": 0.25, "spin_on_them": 2.93}]}], "rates": {"°C": [100, 200, 300, 400], "log10_rate_constant_cm3_per_molecule_and_s": {"ωB97M-V": [-18.8, -18.1, -17.5, -17.1], "PW6B95-D3(BJ)": [-19.3, -18.4, -17.8, -17.3], "PBE0-D3(BJ)": [-19.9, -18.9, -18.2, -17.7], "r²SCAN-D4": [-20.0, -19.0, -18.3, -17.8], "range": [1.2, 0.9, 0.8, 0.7]}, "ωB97M-V_log10_chance_per_collision": [-9.2, -8.4, -7.9, -7.6], "ωB97M-V_limited_at_300_°C_by": "a saddle", "ωB97M-V_tunnelling_factor_at_the_highest_saddle": [1.0, 1.0, 1.0, 1.0]}, "run_times": ["search over shapes, conformers and spins, with the learned potential OrbMol-v2 (29 atoms): 114 s on 16 vCPUs (Intel Xeon).", "ωB97X-D3(BJ) relaxations and vibrations, and single points in four functionals, in PySCF, 2 runs (18 to 29 atoms): 1,150 to 11,269 s each on 16 vCPUs (AMD EPYC, Intel Xeon).", "search over shapes, conformers and spins, with the learned potential OrbMol-v2, 3 runs (5 to 18 atoms): 10 to 119 s each on 4 vCPUs (AMD EPYC, Intel Xeon).", "ωB97X-D3(BJ) relaxations and vibrations, and single points in four functionals, in PySCF, 2 runs (5 to 16 atoms): 105 to 5,466 s each on 8 vCPUs (AMD EPYC).", "search for a reaction's path, with the learned potential OrbMol-v2, 2 runs (34 atoms): 2,782 to 2,795 s each on 16 vCPUs (AMD EPYC).", "ωB97X-D3(BJ) saddle search and vibrations, and single points in four functionals, in PySCF, 2 runs (34 atoms): 27,736 to 39,174 s each on 32 vCPUs (AMD EPYC, Intel Xeon).", "ωB97X-D3(BJ) relaxation of a complex, its vibrations, and single points in four functionals, in PySCF, 2 runs (34 atoms): 26,484 to 36,596 s each on 32 vCPUs (AMD EPYC)."]}